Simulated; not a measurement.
{"material": "Pnma Cd₂GeAs₄(100) on P6₃mc ZnS(10-10) [4H polytype]", "family": "junctions of semiconductors and insulators", "design": {"substrate": "ZnS P6_3mc", "film": "Cd2GeAs4", "fit": 1}, "method": "One abrupt interface between two stoichiometric slabs in vacuum, at 0 K, with the film strained to the substrate. Indices are on the axes of each space group's standard setting. Each crystal was relaxed beforehand in r²SCAN+rVV10 in VASP. The learned potential PET-MAD ranked its faces and endings, and with D3 chose the arrangement, and but for magnetic metals and some other magnets set the film's thinning and inner displacements and each slab's far face, which DFT holds as they are. r²SCAN+rVV10 in our DFT code (PAW, 480 eV, dipole correction) relaxed up to 6 Å on each side of the interface, and the same atoms of each slab alone, for up to three pairs of endings. The values are those of the pair with the highest work of separation less the cost of its two cuts, which is the potential's less what the bare slabs gain in DFT. Band edges are those of the unstrained bulk crystals in HSE06, plus any spin–orbit shift, lined up by the atoms' potentials in each slab's middle, and followed to the interface along any field there. The spin–orbit shifts of ZnS and Cd₂GeAs₄ are from r²SCAN in VASP.", "check_against_measurements": {"summary": "The valence offsets were compared with published measurements on 103 pairs, whatever face was measured, and the conduction offsets on 40, many of them derived from measured gaps. They were 0.91 and 0.93 eV off (root mean square). Half of the valence offsets were within 0.38 eV, but 19 missed by over 1 eV, and the worst by 3.9 eV. Sorted afterwards, those with a face that is said to be made neutral by a partly filled plane, or with a warning of a field, did no better than predicting no change, and those with a gap of over 6 eV were about 1.2 eV off. The work and the dipole are unchecked. About a fifth of the library was added after this comparison: most of its magnets, ordered alloys and semimetals, every crystal of over 24 atoms, and those with Pr, Nd or a noble gas.", "properties": {"valence offset": {"bar": "missed, with a mean error in a change of 0.92 eV, against a bar of 0.35 and 1.76 for predicting no change", "least_change_taken_as_resolved": "0.95 eV"}, "conduction offset": {"bar": "missed, with a mean error in a change of 0.70 eV, against a bar of 0.35 and 1.42 for predicting no change", "least_change_taken_as_resolved": "0.95 eV"}}}, "warnings": ["Only those faces of Cd₂GeAs₄ that have small cells were tried, so it may have one of lower energy.", "Nothing tests how far the two crystals would react in time, or whether this interface could be grown. Other faces, endings or oxygen contents can give very different values."], "caution": "Some of these results are doubtful; see the notes after them.", "substrate": {"formula": "ZnS", "space_group": "P6_3mc", "lattice_lengths_A": [3.796, 3.796, 12.425], "face": "(10-10)", "cells_in_the_ending": 1, "outer_planes_before_relaxing": "ZnS, Zn₂S₂ at 1.1 Å, ZnS at 2.2 Å", "on_the_relaxed_bare_face": "each element's outermost atom lies at a depth of 0.0 Å for S and 0.7 Å for Zn", "hse06_gap_eV": 3.44, "r2scan_rvv10_gap_without_spin_orbit_coupling_eV": 2.73, "spin_orbit_coupling_included": true, "bare_ionisation_energy_eV": 6.83, "bare_electron_affinity_eV": 3.39}, "film": {"formula": "Cd2GeAs4", "space_group": "Pnma", "lattice_lengths_A": [7.23, 7.416, 12.73], "face": "(100)", "cells_in_the_ending": 1, "outer_planes_before_relaxing": "Cd₂GeAs₂, As₂ at 0.5 Å, GeAs₂ at 1.2 Å, Cd₂As₂ at 1.5 Å", "on_the_relaxed_bare_face": "each element's outermost atom lies at a depth of 0.0 Å for As, 0.2 Å for Ge and 1.0 Å for Cd", "note": "The lattice lengths are the unstrained crystal's, and the bare levels the strained film's.", "hse06_gap_eV": 0.73, "r2scan_rvv10_gap_without_spin_orbit_coupling_eV": 0.57, "spin_orbit_coupling_included": true, "bare_ionisation_energy_eV": 5.12, "bare_electron_affinity_eV": 4.38}, "fit": "1 cell of Cd₂GeAs₄(100) on 2 of ZnS(10-10), with [010] along [1-210], in 94.3 Å² and 194 atoms; the film is strained by +2.4% and −2.4% in the plane and +0.5% along its normal", "values": {"valence_offset_eV": 1.39, "conduction_offset_eV": -1.32, "work_of_separation_J_per_m2": 1.0, "shortest_distance_across_A": 2.44, "interface_dipole_eV": -0.32, "alignment": "straddling (type I), with the lower conduction edge in Cd₂GeAs₄ and the higher valence edge in Cd₂GeAs₄"}, "standard_errors": {}, "definitions": {"valence_offset_eV": "The film's valence edge less the substrate's.", "conduction_offset_eV": "The film's conduction edge less the substrate's.", "work_of_separation_J_per_m2": "The energy to part the interface into two relaxed slabs, with the film still strained.", "shortest_distance_across_A": "The shortest distance between an atom of the substrate and one of the film.", "interface_dipole_eV": "How far joining raises the film's levels against the substrate's, from where a common vacuum level puts them."}, "search": ["the learned potential PET-MAD, with D3's dispersion, relaxed 32 placings, and has a work of separation of 0.99 J/m² for this one", "ZnS ends, before relaxing and in one cell of its face, in ZnS, Zn₂S₂ at 1.1 Å, ZnS at 2.2 Å", "Cd₂GeAs₄ ends, before relaxing and in one cell of its face, in Cd₂GeAs₂, As₂ at 0.5 Å, GeAs₂ at 1.2 Å, Cd₂As₂ at 1.5 Å", "this ZnS is the 4H polytype, with four planes of anions to a repeat"], "other_endings": [], "bonding": "shortest distance across 2.44 Å (As–Zn, the film's atom first); contacts within 1.17 times their covalent radii and 0.7 Å of both atoms' shortest: As–Zn 3.2 per nm² at 2.44–2.58 Å, Ge–Zn 1.1 per nm² at 2.45 Å, Cd–S 2.1 per nm² at 2.71 Å", "structure": {"cell_A": [[7.592, 0.0, 0.0], [0.0, 12.425, 0.0], [0.0, 0.0, 57.6]], "symbols": "Zn S Zn Zn S S Zn S Zn S Zn Zn S S Zn S Zn S Zn Zn S S Zn S Zn S Zn Zn S S Zn S Zn S Zn Zn S S Zn S Zn S Zn Zn S S Zn S Zn S Zn Zn S S Zn S Zn S Zn Zn S S Zn S Zn S Zn Zn S S Zn S Zn S Zn Zn S S Zn S Zn S Zn Zn S S Zn S Zn S Zn Zn S S Zn S As As Cd Cd Ge As As As As Ge Cd Cd As As As As Cd Cd Ge As As As As Ge Cd Cd As As As As Cd Cd Ge As As As As Ge Cd Cd As As As As Cd Cd Ge As As As As Ge Cd Cd As As As As Cd Cd Ge As As As As Ge Cd Cd As As As As Cd Cd Ge As As As As Ge Cd Cd As As As As Cd Cd Ge As As As As Ge Cd Cd As As", "substrate_atoms": 96, "positions_from_the_learned_potential_A": [[7.59, 2.66, 7.57], [7.59, 0.62, 6.89], [1.89, 12.23, 7.95], [1.89, 6.01, 8.7], [1.9, 9.95, 8.02], [1.9, 3.84, 8.12], [3.79, 9.54, 9.17], [3.79, 7.03, 9.28], [1.9, 2.98, 10.4], [1.9, 0.69, 10.27], [7.59, 12.41, 11.42], [0.0, 6.2, 11.49], [7.59, 10.08, 11.45], [7.59, 3.87, 11.41], [1.9, 9.32, 12.53], [1.9, 6.99, 12.53], [0.0, 3.11, 13.62], [0.0, 0.78, 13.62], [1.9, 12.42, 14.72], [1.9, 6.21, 14.72], [1.9, 10.1, 14.72], [1.9, 3.89, 14.72], [3.8, 9.32, 15.81], [3.8, 6.99, 15.81], [1.9, 3.11, 16.91], [1.9, 0.78, 16.91], [0.0, 12.42, 18.01], [0.0, 6.21, 18.01], [0.0, 10.1, 18.01], [0.0, 3.89, 18.01], [1.9, 9.32, 19.1], [1.9, 6.99, 19.1], [0.0, 3.11, 20.2], [0.0, 0.78, 20.2], [1.9, 0.03, 21.32], [1.9, 6.18, 21.27], [1.92, 10.13, 21.25], [1.89, 3.86, 21.34], [3.82, 9.31, 22.29], [3.8, 6.99, 22.32], [1.89, 3.13, 23.57], [1.94, 0.79, 23.54], [0.06, 12.42, 24.67], [0.02, 6.24, 24.52], [0.06, 10.1, 24.42], [7.55, 3.9, 24.74], [1.94, 9.25, 25.44], [1.92, 6.94, 25.63], [3.8, 2.66, 7.57], [3.79, 0.62, 6.89], [5.69, 12.23, 7.95], [5.69, 6.01, 8.7], [5.69, 9.95, 8.02], [5.69, 3.84, 8.12], [7.59, 9.54, 9.17], [7.59, 7.03, 9.28], [5.69, 2.98, 10.4], [5.69, 0.69, 10.27], [3.79, 12.41, 11.42], [3.8, 6.2, 11.49], [3.8, 10.08, 11.45], [3.8, 3.87, 11.41], [5.69, 9.32, 12.53], [5.69, 6.99, 12.53], [3.8, 3.11, 13.62], [3.8, 0.78, 13.62], [5.69, 12.42, 14.72], [5.69, 6.21, 14.72], [5.69, 10.1, 14.72], [5.69, 3.89, 14.72], [7.59, 9.32, 15.81], [7.59, 6.99, 15.81], [5.69, 3.11, 16.91], [5.69, 0.78, 16.91], [3.8, 12.42, 18.01], [3.8, 6.21, 18.01], [3.8, 10.1, 18.01], [3.8, 3.89, 18.01], [5.69, 9.32, 19.1], [5.69, 6.99, 19.1], [3.8, 3.11, 20.2], [3.8, 0.78, 20.2], [5.7, 0.03, 21.32], [5.7, 6.18, 21.27], [5.71, 10.13, 21.25], [5.68, 3.86, 21.34], [0.02, 9.29, 22.26], [0.0, 6.98, 22.32], [5.68, 3.13, 23.57], [5.75, 0.79, 23.54], [3.85, 0.02, 24.62], [3.81, 6.23, 24.51], [3.86, 10.11, 24.47], [3.75, 3.89, 24.74], [5.77, 9.25, 25.44], [5.7, 6.93, 25.64], [0.28, 11.2, 50.44], [0.28, 5.56, 50.71], [6.33, 7.53, 49.85], [1.82, 7.53, 49.84], [4.08, 11.26, 50.59], [2.26, 1.94, 50.13], [5.89, 1.94, 50.13], [2.18, 10.08, 49.38], [5.97, 10.08, 49.38], [0.28, 0.88, 49.15], [6.06, 4.37, 49.06], [2.09, 4.37, 49.05], [4.08, 6.32, 48.98], [4.08, 0.8, 48.94], [0.29, 6.95, 46.86], [0.28, 0.26, 46.76], [6.14, 10.61, 46.8], [2.02, 10.62, 46.8], [4.08, 6.98, 46.68], [2.26, 3.8, 46.39], [5.9, 3.8, 46.39], [2.09, 8.15, 45.76], [6.07, 8.14, 45.76], [0.29, 4.93, 45.47], [5.81, 1.36, 45.37], [2.34, 1.35, 45.37], [4.08, 11.73, 45.4], [4.08, 5.01, 45.25], [0.28, 11.23, 43.26], [0.29, 5.52, 43.11], [6.14, 7.57, 43.13], [2.02, 7.57, 43.13], [4.08, 11.15, 43.04], [2.27, 1.93, 42.75], [5.89, 1.94, 42.75], [2.09, 10.01, 42.12], [6.07, 10.01, 42.12], [0.28, 0.8, 41.83], [5.82, 4.38, 41.74], [2.35, 4.38, 41.74], [4.08, 6.43, 41.77], [4.08, 0.72, 41.61], [0.29, 6.93, 39.63], [0.28, 0.22, 39.47], [6.14, 10.58, 39.49], [2.02, 10.59, 39.49], [4.08, 7.01, 39.41], [2.27, 3.79, 39.11], [5.89, 3.79, 39.12], [2.09, 8.15, 38.49], [6.07, 8.14, 38.49], [0.29, 4.93, 38.2], [5.81, 1.36, 38.1], [2.34, 1.35, 38.1], [4.08, 11.73, 38.13], [4.08, 5.01, 37.98], [0.28, 11.23, 35.99], [0.29, 5.52, 35.84], [6.14, 7.57, 35.86], [2.02, 7.57, 35.86], [4.08, 11.15, 35.77], [2.27, 1.93, 35.48], [5.89, 1.94, 35.48], [2.09, 10.01, 34.85], [6.07, 10.01, 34.85], [0.28, 0.8, 34.56], [5.82, 4.38, 34.47], [2.35, 4.38, 34.47], [4.08, 6.43, 34.5], [4.08, 0.72, 34.34], [0.29, 6.93, 32.36], [0.28, 0.22, 32.2], [6.14, 10.58, 32.23], [2.02, 10.59, 32.23], [4.08, 7.01, 32.14], [2.27, 3.79, 31.84], [5.89, 3.79, 31.85], [2.1, 8.14, 31.26], [6.07, 8.14, 31.26], [0.29, 4.95, 30.92], [5.86, 1.36, 30.71], [2.24, 1.37, 30.69], [4.05, 11.78, 30.89], [4.08, 5.0, 30.81], [0.17, 11.11, 28.78], [0.4, 5.45, 28.58], [6.18, 7.4, 28.69], [2.21, 7.39, 28.68], [3.99, 11.05, 28.58], [2.03, 1.77, 28.03], [5.9, 1.77, 28.04], [2.03, 9.85, 27.81], [5.93, 9.84, 27.8], [0.15, 0.47, 27.07], [6.2, 4.17, 27.04], [2.4, 4.18, 27.05], [4.21, 5.6, 28.49], [3.96, 0.58, 27.1]], "relaxed_positions_A": [[7.59, 2.66, 7.57], [7.59, 0.62, 6.89], [1.89, 12.23, 7.95], [1.89, 6.01, 8.7], [1.9, 9.95, 8.02], [1.9, 3.84, 8.12], [3.79, 9.54, 9.17], [3.79, 7.03, 9.28], [1.9, 2.98, 10.4], [1.9, 0.69, 10.27], [7.59, 12.41, 11.42], [0.0, 6.2, 11.49], [7.59, 10.08, 11.45], [7.59, 3.87, 11.41], [1.9, 9.32, 12.53], [1.9, 6.99, 12.53], [0.0, 3.11, 13.62], [0.0, 0.78, 13.62], [1.9, 12.42, 14.72], [1.9, 6.21, 14.72], [1.9, 10.1, 14.72], [1.9, 3.89, 14.72], [3.8, 9.32, 15.81], [3.8, 6.99, 15.81], [1.9, 3.11, 16.91], [1.9, 0.78, 16.91], [0.0, 12.42, 18.01], [0.0, 6.21, 18.01], [0.0, 10.1, 18.01], [0.0, 3.89, 18.01], [1.9, 9.32, 19.1], [1.9, 6.99, 19.1], [0.0, 3.11, 20.2], [0.0, 0.78, 20.2], [1.9, 0.03, 21.32], [1.9, 6.18, 21.27], [1.92, 10.13, 21.26], [1.89, 3.86, 21.34], [3.82, 9.31, 22.3], [3.8, 6.99, 22.32], [1.9, 3.13, 23.57], [1.94, 0.79, 23.54], [0.06, 12.41, 24.66], [0.02, 6.23, 24.51], [0.06, 10.09, 24.42], [7.57, 3.89, 24.73], [1.95, 9.25, 25.44], [1.92, 6.93, 25.63], [3.8, 2.66, 7.57], [3.79, 0.62, 6.89], [5.69, 12.23, 7.95], [5.69, 6.01, 8.7], [5.69, 9.95, 8.02], [5.69, 3.84, 8.12], [7.59, 9.54, 9.17], [7.59, 7.03, 9.28], [5.69, 2.98, 10.4], [5.69, 0.69, 10.27], [3.79, 12.41, 11.42], [3.8, 6.2, 11.49], [3.8, 10.08, 11.45], [3.8, 3.87, 11.41], [5.69, 9.32, 12.53], [5.69, 6.99, 12.53], [3.8, 3.11, 13.62], [3.8, 0.78, 13.62], [5.69, 12.42, 14.72], [5.69, 6.21, 14.72], [5.69, 10.1, 14.72], [5.69, 3.89, 14.72], [7.59, 9.32, 15.81], [7.59, 6.99, 15.81], [5.69, 3.11, 16.91], [5.69, 0.78, 16.91], [3.8, 12.42, 18.01], [3.8, 6.21, 18.01], [3.8, 10.1, 18.01], [3.8, 3.89, 18.01], [5.69, 9.32, 19.1], [5.69, 6.99, 19.1], [3.8, 3.11, 20.2], [3.8, 0.78, 20.2], [5.7, 0.03, 21.32], [5.7, 6.18, 21.27], [5.71, 10.13, 21.26], [5.69, 3.86, 21.34], [0.02, 9.29, 22.27], [0.01, 6.98, 22.32], [5.7, 3.13, 23.57], [5.75, 0.79, 23.54], [3.86, 0.0, 24.6], [3.81, 6.23, 24.5], [3.86, 10.1, 24.48], [3.77, 3.89, 24.74], [5.77, 9.24, 25.44], [5.7, 6.92, 25.64], [0.26, 11.18, 50.48], [0.26, 5.54, 50.75], [6.31, 7.51, 49.89], [1.79, 7.51, 49.89], [4.05, 11.25, 50.64], [2.24, 1.92, 50.17], [5.87, 1.92, 50.18], [2.16, 10.07, 49.42], [5.95, 10.07, 49.42], [0.26, 0.87, 49.2], [6.04, 4.36, 49.1], [2.07, 4.36, 49.1], [4.05, 6.31, 49.03], [4.05, 0.79, 48.99], [0.26, 6.94, 46.9], [0.26, 0.25, 46.81], [6.11, 10.6, 46.84], [1.99, 10.6, 46.84], [4.06, 6.97, 46.72], [2.24, 3.79, 46.43], [5.88, 3.79, 46.43], [2.07, 8.13, 45.8], [6.05, 8.13, 45.8], [0.26, 4.92, 45.51], [5.79, 1.34, 45.41], [2.32, 1.34, 45.42], [4.06, 11.71, 45.44], [4.05, 5.0, 45.29], [0.26, 11.21, 43.3], [0.26, 5.5, 43.15], [6.12, 7.56, 43.18], [1.99, 7.56, 43.18], [4.06, 11.13, 43.08], [2.25, 1.92, 42.79], [5.86, 1.92, 42.79], [2.07, 10.0, 42.16], [6.04, 9.99, 42.16], [0.26, 0.78, 41.87], [5.79, 4.37, 41.78], [2.32, 4.36, 41.78], [4.05, 6.41, 41.81], [4.06, 0.71, 41.65], [0.26, 6.92, 39.67], [0.26, 0.2, 39.51], [6.12, 10.57, 39.54], [1.99, 10.57, 39.54], [4.06, 7.0, 39.45], [2.25, 3.78, 39.16], [5.86, 3.78, 39.16], [2.07, 8.13, 38.53], [6.05, 8.13, 38.53], [0.26, 4.92, 38.24], [5.79, 1.34, 38.14], [2.32, 1.34, 38.15], [4.06, 11.71, 38.17], [4.05, 5.0, 38.02], [0.26, 11.21, 36.03], [0.26, 5.5, 35.88], [6.12, 7.56, 35.91], [1.99, 7.56, 35.91], [4.06, 11.13, 35.81], [2.25, 1.92, 35.52], [5.86, 1.92, 35.52], [2.07, 10.0, 34.89], [6.04, 9.99, 34.89], [0.26, 0.78, 34.6], [5.79, 4.37, 34.51], [2.32, 4.36, 34.51], [4.05, 6.41, 34.54], [4.06, 0.71, 34.38], [0.26, 6.92, 32.41], [0.26, 0.2, 32.24], [6.12, 10.57, 32.27], [1.99, 10.57, 32.27], [4.06, 7.0, 32.18], [2.25, 3.78, 31.89], [5.86, 3.78, 31.89], [2.06, 8.13, 31.29], [6.06, 8.13, 31.3], [0.26, 4.94, 30.95], [5.83, 1.36, 30.72], [2.24, 1.37, 30.7], [4.03, 11.77, 30.91], [4.06, 4.99, 30.83], [0.17, 11.15, 28.78], [0.37, 5.4, 28.6], [6.2, 7.38, 28.72], [2.15, 7.37, 28.7], [3.98, 11.03, 28.61], [2.05, 1.79, 28.03], [5.87, 1.81, 28.04], [2.0, 9.84, 27.82], [5.94, 9.82, 27.81], [0.15, 0.49, 27.06], [6.12, 4.24, 27.0], [2.37, 4.23, 27.03], [4.18, 5.63, 28.51], [3.96, 0.56, 27.12]], "largest_force_eV_per_A": 0.039}, "notes_on_the_results": {"warnings": ["Alone, the slab of Cd₂GeAs₄ has states deep in its gap, as a face that isn't fully reconstructed does. Its bare levels, the dipole and the work may therefore be far from a real surface's, and so may the line-up where the crystals hardly bond.", "The joined cell has next to no gap in r²SCAN, so the offsets depend on how the states there are filled.", "The joined cell has rearranged, moving an atom of As in Cd₂GeAs₄ by 1.5 Å, and another search could end elsewhere.", "The comparison with measurements had no search of the whole zone, and took every spin–orbit shift from r²SCAN, so it doesn't test how the edges of Cd₂GeAs₄ are found here."]}, "run_times": ["structure search with the learned potential PET-MAD and D3 (194 atoms): 364 s on 16 vCPUs (AMD EPYC).", "r²SCAN+rVV10 potentials and edges of a bulk crystal in our DFT code, 2 runs (8 to 28 atoms): 7 to 20 s each on 16 vCPUs (AMD EPYC).", "HSE06 band edges of a bulk crystal in our DFT code (8 atoms): 20 s on 16 vCPUs (Intel Xeon).", "HSE06 band edges of a bulk crystal in our DFT code (28 atoms): 53 s on 60 vCPUs (AMD EPYC).", "r²SCAN+rVV10 relaxation of a slab in our DFT code, 3 runs (96 to 194 atoms): 53 to 327 s each on 16 vCPUs (AMD EPYC).", "r²SCAN+rVV10 single point of a slab in our DFT code, 3 runs (96 to 194 atoms): 93 to 285 s each on 16 vCPUs (AMD EPYC, Intel Xeon).", "HSE06 band edges of ZnS, at listed points and over the zone, in our DFT code (8 atoms): 13 s on 16 vCPUs (AMD EPYC).", "HSE06 band edges of Cd₂GeAs₄, at listed points and over the zone, in our DFT code (28 atoms): 30 s on 16 vCPUs (AMD EPYC)."]}